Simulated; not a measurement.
{"material": "P-4m2 Si₃Ge(112) [diamond structure (110)] on Fd-3m ZnAl₂O₄(110)", "family": "junctions of semiconductors and insulators", "design": {"substrate": "ZnAl2O4", "film": "Si3Ge", "fit": 1}, "method": "One abrupt interface between two stoichiometric slabs in vacuum, at 0 K, with the film strained to the substrate. Indices are on the axes of each space group's standard setting. Each crystal was relaxed beforehand in r²SCAN+rVV10 in VASP. The learned potential PET-MAD ranked its faces and endings, and with D3 chose the arrangement, and but for magnetic metals and some other magnets set the film's thinning and inner displacements and each slab's far face, which DFT holds as they are. r²SCAN+rVV10 in our DFT code (PAW, 480 eV, dipole correction) relaxed up to 6 Å on each side of the interface, and the same atoms of each slab alone, for up to three pairs of endings. The values are those of the pair with the highest work of separation less the cost of its two cuts, which is the potential's less what the bare slabs gain in DFT. Band edges are those of the unstrained bulk crystals in HSE06, plus any spin–orbit shift from r²SCAN in VASP, lined up by the atoms' potentials in each slab's middle, and followed to the interface along any field there.", "check_against_measurements": {"summary": "The valence offsets were compared with published measurements on 103 pairs, whatever face was measured, and the conduction offsets on 40, many of them derived from measured gaps. They were 0.91 and 0.93 eV off (root mean square). Half of the valence offsets were within 0.38 eV, but 19 missed by over 1 eV, and the worst by 3.9 eV. Sorted afterwards, those with a face that is said to be made neutral by a partly filled plane, or with a warning of a field, did no better than predicting no change, and those with a gap of over 6 eV were about 1.2 eV off. The work and the dipole are unchecked. About a fifth of the library was added after this comparison: most of its magnets, ordered alloys and semimetals, every crystal of over 24 atoms, and those with Pr, Nd or a noble gas.", "properties": {"valence offset": {"bar": "missed, with a mean error in a change of 0.92 eV, against a bar of 0.35 and 1.76 for predicting no change", "least_change_taken_as_resolved": "0.95 eV"}, "conduction offset": {"bar": "missed, with a mean error in a change of 0.70 eV, against a bar of 0.35 and 1.42 for predicting no change", "least_change_taken_as_resolved": "0.95 eV"}}}, "known_limit": "Our DFT code often warns that a k-mesh, which is shifted off Γ, lacks the crystal's symmetry. For 107 bulk crystals with that warning, the HSE06 gaps were within 0.1 eV of VASP's. Its effect on the slabs is untested.", "warnings": ["Si₃Ge is a small ordered cell, which stands for a crystal whose mixed atoms are usually disordered. Its gap and band edges may differ from a random one's by a few tenths of an eV.", "Nothing tests how far the two crystals would react in time, or whether this interface could be grown. Other faces, endings or oxygen contents can give very different values."], "caution": "Some of these results are doubtful; see the notes after them.", "substrate": {"formula": "ZnAl2O4", "space_group": "Fd-3m", "lattice_lengths_A": [8.061, 8.061, 8.061], "face": "(110)", "cells_in_the_ending": 1, "outer_planes_before_relaxing": "AlO, O at 0.3 Å, Zn₂Al₂O₄ at 1.6 Å, Al₂O₂ at 2.9 Å (the cut goes through a plane of Al₂O₂, and leaves it partly filled, with AlO)", "on_the_relaxed_bare_face": "each element's outermost atom lies at a depth of 0.0 Å for O, 0.5 Å for Al and 1.3 Å for Zn", "hse06_gap_eV": 6.04, "r2scan_rvv10_gap_without_spin_orbit_coupling_eV": 4.76, "spin_orbit_coupling_included": true, "bare_ionisation_energy_eV": 8.57, "bare_electron_affinity_eV": 2.53}, "film": {"formula": "Si3Ge", "space_group": "P-4m2", "lattice_lengths_A": [3.868, 3.868, 5.496], "face": "(112)", "cells_in_the_ending": 1, "outer_planes_before_relaxing": "Si₃Ge, Si₃Ge at 2.0 Å", "on_the_relaxed_bare_face": "each element's outermost atom lies at a depth of 0.0 Å for Ge and 0.2 Å for Si", "note": "The lattice lengths are the unstrained crystal's, and the bare levels the strained film's.", "hse06_gap_eV": 0.82, "r2scan_rvv10_gap_without_spin_orbit_coupling_eV": 0.47, "spin_orbit_coupling_included": true, "bare_ionisation_energy_eV": 5.47, "bare_electron_affinity_eV": 4.64}, "fit": "1 cell of Si₃Ge(112) on 1 of ZnAl₂O₄(110), with [1-10] along [1-10], in 45.9 Å² and 150 atoms; the film is strained by +4.2% and +4.0% in the plane and −1.9% along its normal", "values": {"valence_offset_eV": 3.55, "conduction_offset_eV": -1.66, "work_of_separation_J_per_m2": 1.59, "shortest_distance_across_A": 1.74, "interface_dipole_eV": 0.45, "alignment": "straddling (type I), with the lower conduction edge in Si₃Ge and the higher valence edge in Si₃Ge"}, "standard_errors": {}, "definitions": {"valence_offset_eV": "The film's valence edge less the substrate's.", "conduction_offset_eV": "The film's conduction edge less the substrate's.", "work_of_separation_J_per_m2": "The energy to part the interface into two relaxed slabs, with the film still strained.", "shortest_distance_across_A": "The shortest distance between an atom of the substrate and one of the film.", "interface_dipole_eV": "How far joining raises the film's levels against the substrate's, from where a common vacuum level puts them."}, "search": ["the learned potential PET-MAD, with D3's dispersion, relaxed 32 placings, and has a work of separation of 1.60 J/m² for this one", "ZnAl₂O₄ ends, before relaxing and in one cell of its face, in AlO, O at 0.3 Å, Zn₂Al₂O₄ at 1.6 Å, Al₂O₂ at 2.9 Å (the cut goes through a plane of Al₂O₂, and leaves it partly filled, with AlO)", "Si₃Ge ends, before relaxing and in one cell of its face, in Si₃Ge, Si₃Ge at 2.0 Å", "Si₃Ge's indices are on its ordered cell's axes, and its (112) is the (110) face of its parent diamond structure", "the far face of Si₃Ge, away from the interface, is capped with hydrogen, which the count of atoms includes"], "other_endings": [], "bonding": "shortest distance across 1.74 Å (Si–O, the film's atom first); contacts within 1.17 times their covalent radii and 0.7 Å of both atoms' shortest: Si–O 4.4 per nm² at 1.74–1.80 Å, Si–Zn 2.2 per nm² at 2.56 Å", "structure": {"cell_A": [[5.7, 0.0, 0.0], [0.0, 8.061, 0.0], [0.0, 0.0, 57.6]], "symbols": "O Al O Zn Zn Al Al O O O O O O Al Al O O Zn Zn Al Al O O O O O O Al Al O O Zn Zn Al Al O O O O O O Al Al O O Zn Zn Al Al O O O O O O Al Al O O Zn Zn Al Al O O O O O O Al Al O O Zn Zn Al Al O O O O O O Al Al O O Zn Zn Al Al O O O O O Al O Si Ge Si Si Si Ge Si Si Si Ge Si Si Si Ge Si Si Si Ge Si Si Si Ge Si Si Si Ge Si Si Si Ge Si Si Si Ge Si Si Si Ge Si Si Si Ge Si Si Si Ge Si Si H H H H", "substrate_atoms": 98, "positions_from_the_learned_potential_A": [[2.87, 4.61, 6.95], [2.85, 3.01, 7.48], [2.85, 1.2, 7.43], [2.85, 5.99, 8.26], [5.7, 3.91, 8.84], [1.57, 0.88, 8.77], [4.13, 0.88, 8.78], [4.17, 2.83, 8.71], [4.33, 7.19, 8.71], [1.53, 2.83, 8.71], [1.37, 7.19, 8.7], [2.85, 1.16, 10.05], [0.0, 0.92, 9.76], [0.0, 7.0, 9.91], [2.85, 3.04, 10.17], [2.85, 4.9, 10.21], [0.0, 5.15, 10.21], [5.7, 1.97, 11.48], [2.85, 7.97, 11.56], [4.26, 5.07, 11.48], [1.44, 5.07, 11.48], [1.24, 6.94, 11.49], [1.56, 3.13, 11.52], [4.46, 6.94, 11.49], [4.14, 3.14, 11.52], [0.0, 5.15, 12.75], [2.85, 4.92, 12.75], [2.85, 3.02, 12.92], [0.0, 7.05, 12.92], [0.0, 0.89, 13.08], [2.85, 1.12, 13.08], [2.85, 6.05, 14.34], [0.0, 4.03, 14.34], [1.42, 1.01, 14.34], [4.28, 1.01, 14.34], [4.11, 2.91, 14.34], [4.44, 7.17, 14.34], [1.59, 2.91, 14.34], [1.26, 7.17, 14.34], [2.85, 1.12, 15.6], [0.0, 0.89, 15.6], [0.0, 7.05, 15.77], [2.85, 3.02, 15.77], [2.85, 4.92, 15.93], [0.0, 5.15, 15.93], [0.0, 2.02, 17.19], [2.85, 0.0, 17.19], [4.28, 5.04, 17.19], [1.42, 5.04, 17.19], [1.26, 6.94, 17.19], [1.59, 3.14, 17.19], [4.44, 6.94, 17.19], [4.11, 3.14, 17.19], [0.0, 5.15, 18.45], [2.85, 4.92, 18.45], [2.85, 3.02, 18.62], [0.0, 7.05, 18.62], [0.0, 0.89, 18.78], [2.85, 1.12, 18.78], [2.85, 6.05, 20.04], [0.0, 4.03, 20.04], [1.42, 1.01, 20.04], [4.28, 1.01, 20.04], [4.11, 2.91, 20.04], [4.44, 7.17, 20.04], [1.59, 2.91, 20.04], [1.26, 7.17, 20.04], [2.85, 1.12, 21.3], [0.0, 0.89, 21.3], [0.0, 7.05, 21.47], [2.85, 3.02, 21.47], [2.85, 4.92, 21.63], [0.0, 5.15, 21.63], [5.7, 2.03, 22.84], [2.85, 7.96, 22.79], [4.28, 5.05, 22.9], [1.42, 5.05, 22.89], [1.25, 6.93, 22.92], [1.57, 3.15, 22.87], [4.46, 6.92, 22.9], [4.12, 3.15, 22.85], [0.01, 5.11, 24.28], [2.85, 4.92, 24.16], [2.85, 3.06, 24.2], [0.01, 6.99, 24.43], [0.03, 0.99, 24.53], [2.84, 1.16, 24.33], [2.84, 6.12, 25.72], [0.03, 4.05, 26.01], [1.52, 0.96, 25.55], [4.21, 0.98, 25.48], [4.15, 2.88, 25.57], [4.34, 7.28, 25.59], [1.61, 2.83, 25.73], [1.33, 7.28, 25.68], [3.0, 1.21, 27.03], [2.96, 3.12, 26.9], [2.86, 4.87, 27.25], [0.94, 3.16, 49.36], [2.23, 5.22, 49.35], [2.24, 1.16, 49.33], [0.89, 7.24, 49.33], [3.75, 1.15, 47.52], [5.11, 3.2, 47.52], [5.11, 7.22, 47.49], [3.73, 5.23, 47.48], [0.88, 7.2, 45.62], [2.26, 1.19, 45.61], [2.27, 5.21, 45.6], [0.88, 3.23, 45.6], [3.72, 5.18, 43.72], [5.1, 7.23, 43.71], [5.13, 3.2, 43.71], [3.73, 1.22, 43.7], [0.87, 3.17, 41.81], [2.25, 5.22, 41.8], [2.28, 1.19, 41.81], [0.88, 7.28, 41.8], [3.72, 1.17, 39.91], [5.1, 3.22, 39.9], [5.13, 7.25, 39.9], [3.73, 5.27, 39.89], [0.87, 7.22, 38.01], [2.25, 1.21, 38.0], [2.28, 5.24, 38.0], [0.88, 3.27, 37.99], [3.72, 5.21, 36.11], [5.1, 7.27, 36.1], [5.13, 3.24, 36.1], [3.73, 1.26, 36.09], [0.87, 3.21, 34.2], [2.25, 5.26, 34.2], [2.28, 1.23, 34.2], [0.88, 7.32, 34.19], [3.72, 1.2, 32.3], [5.11, 3.24, 32.28], [5.12, 7.29, 32.31], [3.73, 5.3, 32.29], [0.84, 7.25, 30.39], [2.24, 1.21, 30.39], [2.24, 5.29, 30.45], [0.91, 3.28, 30.37], [3.78, 5.26, 28.66], [5.23, 7.23, 28.37], [5.22, 3.37, 28.46], [3.87, 1.16, 28.59], [0.15, 3.16, 50.64], [3.05, 5.24, 50.65], [3.0, 1.13, 50.61], [0.11, 7.24, 50.61]], "relaxed_positions_A": [[2.87, 4.61, 6.95], [2.85, 3.01, 7.48], [2.85, 1.2, 7.43], [2.85, 5.99, 8.26], [5.7, 3.91, 8.84], [1.57, 0.88, 8.77], [4.13, 0.88, 8.78], [4.17, 2.83, 8.71], [4.33, 7.19, 8.71], [1.53, 2.83, 8.71], [1.37, 7.19, 8.7], [2.85, 1.16, 10.05], [0.0, 0.92, 9.76], [0.0, 7.0, 9.91], [2.85, 3.04, 10.17], [2.85, 4.9, 10.21], [0.0, 5.15, 10.21], [5.7, 1.97, 11.48], [2.85, 7.97, 11.56], [4.26, 5.07, 11.48], [1.44, 5.07, 11.48], [1.24, 6.94, 11.49], [1.56, 3.13, 11.52], [4.46, 6.94, 11.49], [4.14, 3.14, 11.52], [0.0, 5.15, 12.75], [2.85, 4.92, 12.75], [2.85, 3.02, 12.92], [0.0, 7.05, 12.92], [0.0, 0.89, 13.08], [2.85, 1.12, 13.08], [2.85, 6.05, 14.34], [0.0, 4.03, 14.34], [1.42, 1.01, 14.34], [4.28, 1.01, 14.34], [4.11, 2.91, 14.34], [4.44, 7.17, 14.34], [1.59, 2.91, 14.34], [1.26, 7.17, 14.34], [2.85, 1.12, 15.6], [0.0, 0.89, 15.6], [0.0, 7.05, 15.77], [2.85, 3.02, 15.77], [2.85, 4.92, 15.93], [0.0, 5.15, 15.93], [0.0, 2.02, 17.19], [2.85, 0.0, 17.19], [4.28, 5.04, 17.19], [1.42, 5.04, 17.19], [1.26, 6.94, 17.19], [1.59, 3.14, 17.19], [4.44, 6.94, 17.19], [4.11, 3.14, 17.19], [0.0, 5.15, 18.45], [2.85, 4.92, 18.45], [2.85, 3.02, 18.62], [0.0, 7.05, 18.62], [0.0, 0.89, 18.78], [2.85, 1.12, 18.78], [2.85, 6.05, 20.04], [0.0, 4.03, 20.04], [1.42, 1.01, 20.04], [4.28, 1.01, 20.04], [4.11, 2.91, 20.04], [4.44, 7.17, 20.04], [1.59, 2.91, 20.04], [1.26, 7.17, 20.04], [2.85, 1.12, 21.3], [0.0, 0.89, 21.3], [0.0, 7.05, 21.47], [2.85, 3.02, 21.47], [2.85, 4.92, 21.63], [0.0, 5.15, 21.63], [5.7, 2.02, 22.88], [2.85, 7.98, 22.84], [4.29, 5.04, 22.91], [1.42, 5.04, 22.91], [1.25, 6.93, 22.89], [1.58, 3.14, 22.87], [4.46, 6.93, 22.88], [4.12, 3.14, 22.85], [0.01, 5.11, 24.25], [2.85, 4.91, 24.15], [2.85, 3.04, 24.22], [0.01, 6.99, 24.42], [0.02, 0.98, 24.54], [2.83, 1.16, 24.37], [2.83, 6.11, 25.73], [0.03, 4.06, 26.05], [1.5, 0.96, 25.61], [4.22, 0.96, 25.55], [4.15, 2.89, 25.58], [4.32, 7.26, 25.56], [1.61, 2.86, 25.73], [1.35, 7.27, 25.63], [2.97, 1.25, 27.07], [2.96, 3.15, 26.91], [2.85, 4.89, 27.28], [0.92, 3.33, 49.39], [2.21, 5.38, 49.38], [2.22, 1.32, 49.36], [0.87, 7.41, 49.36], [3.73, 1.32, 47.55], [5.09, 3.37, 47.55], [5.09, 7.38, 47.52], [3.71, 5.4, 47.51], [0.86, 7.37, 45.65], [2.24, 1.35, 45.64], [2.25, 5.38, 45.63], [0.86, 3.39, 45.63], [3.7, 5.34, 43.75], [5.08, 7.4, 43.74], [5.11, 3.37, 43.74], [3.71, 1.39, 43.73], [0.85, 3.34, 41.84], [2.23, 5.39, 41.83], [2.26, 1.36, 41.84], [0.86, 7.44, 41.83], [3.7, 1.33, 39.94], [5.08, 3.38, 39.93], [5.11, 7.42, 39.93], [3.71, 5.44, 39.92], [0.85, 7.39, 38.04], [2.23, 1.38, 38.03], [2.26, 5.41, 38.03], [0.86, 3.43, 38.02], [3.7, 5.38, 36.14], [5.08, 7.43, 36.13], [5.11, 3.4, 36.13], [3.71, 1.43, 36.12], [0.85, 3.38, 34.23], [2.23, 5.43, 34.23], [2.26, 1.4, 34.23], [0.86, 7.48, 34.22], [3.7, 1.37, 32.32], [5.08, 3.41, 32.31], [5.11, 7.45, 32.32], [3.71, 5.46, 32.32], [0.81, 7.42, 30.41], [2.2, 1.38, 30.41], [2.24, 5.47, 30.44], [0.89, 3.45, 30.42], [3.78, 5.42, 28.65], [5.31, 7.44, 28.3], [5.21, 3.52, 28.49], [3.84, 1.25, 28.65], [0.13, 3.33, 50.67], [3.03, 5.4, 50.68], [2.98, 1.3, 50.65], [0.09, 7.41, 50.64]], "largest_force_eV_per_A": 0.077}, "notes_on_the_results": {"warnings": ["ZnAl₂O₄'s bare levels, and so the dipole, are those of its partly filled plane, and may be far from a real surface's. So may the line-up, where the crystals hardly bond."]}, "run_times": ["structure search with the learned potential PET-MAD and D3 (150 atoms): 614 s on 16 vCPUs (AMD EPYC).", "r²SCAN+rVV10 potentials and edges of a bulk crystal in our DFT code, 2 runs (4 to 14 atoms): 4 to 7 s each on 16 vCPUs (AMD EPYC).", "HSE06 band edges of a bulk crystal in our DFT code, 2 runs (4 to 14 atoms): 7 to 9 s each on 16 vCPUs (AMD EPYC).", "r²SCAN+rVV10 relaxation of a slab in our DFT code, 3 runs (52 to 150 atoms): 87 to 1,189 s each on 16 vCPUs (Intel Xeon).", "r²SCAN+rVV10 single point of a slab in our DFT code, 3 runs (52 to 150 atoms): 21 to 194 s each on 16 vCPUs (AMD EPYC, Intel Xeon)."]}